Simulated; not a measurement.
{"formula": "Hf2TiRh9", "space_group": "P4/mmm", "property": "plasma frequency and Fermi velocity", "method": {"name": "r²SCAN", "program": "The DFT code and BoltzTraP2 26.3.1", "known_error": "In our tests on 28 metals, its plasma frequencies missed the measured ones by 13% in the median and were mostly too high, most of all in the magnets Fe and FeSn, at 1.7 and 2.6 times the measured."}, "notes": ["BoltzTraP2 interpolated the bands from 1836 irreducible k-points. The sums over the Fermi surface are at 300 K, without spin–orbit coupling. The plasma frequency is Drude's, unscreened. All electrons are taken to have one mean free path λ, which isn't calculated. Correlations that make electrons heavier are left out."], "structure": {"cell": {"a": 3.886, "c": 11.646}, "sites": [["Hf", "2g", 0, 0, 0.3315], ["Ti", "1a", 0, 0, 0], ["Rh", "1c", 0.5, 0.5, 0], ["Rh", "2e", 0, 0.5, 0.5], ["Rh", "2h", 0.5, 0.5, 0.3305], ["Rh", "4i", 0, 0.5, 0.1597]], "relaxed_in": "r²SCAN", "starting_structure": "a guess, made by putting other elements into another crystal's structure, and relaxing or resizing it with learned potentials"}, "values": {"plasma_frequency_eV": 5.5, "rms_fermi_velocity_1e5_m_per_s": 4.61, "resistivity_times_mean_free_path_1e-16_ohm_m2": 8.24, "lowest_plasma_frequency_eV": 5.09, "highest_plasma_frequency_eV": 5.7, "resistivity_times_mean_free_path_along_best_axis_1e-16_ohm_m2": 7.64, "resistivity_times_mean_free_path_along_worst_axis_1e-16_ohm_m2": 9.76}, "ground_state": {"method": "r²SCAN", "program": "dft", "energy_above_hull_meV_per_atom": 2, "magnetic_order": "none"}, "notes_on_the_results": {"notes": ["The plasma frequency is 5.70 eV in the ab plane and 5.09 along c, with a root mean square of 5.50. On their own k-mesh, these sums have 0.80 states per eV and atom at the Fermi level.", "The resistivity times λ is 7.64 × 10⁻¹⁶ Ω m² in the ab plane and 9.76 along c, with a harmonic mean of 8.24."]}, "run_times": {"this_property": ["r²SCAN single point with band energies (12 atoms, 256 k-points, bands at 56 k-points): 36 s on 4 vCPUs (Intel Xeon).", "r²SCAN single point with band energies, 10 runs (12 atoms, 256 k-points): from 11 s (bands at 126 k-points) to 48 s (bands at 612 k-points) on 16 vCPUs, summing to 4.1 min.", "BoltzTraP2, band interpolation and Boltzmann transport, 5 runs (12 atoms, 14 bands): from 8 s (300 irreducible k-points) to 42 s (1,836 irreducible k-points) on 4 vCPUs (Intel Xeon), summing to 87 s.", "Together these used 74 vCPU-minutes."]}}